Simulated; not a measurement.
{"series": "Ordered monolayers: R–PO(OH)₂ → RPO₃H* + H*; bare rutile GeO₂(110); 4.20 molecules per nm²", "what_changes": "the tail", "about": "These values are gathered from the members' own records, and the series may have further members that aren't given here. A pair of members is compared in the methods that have both. The methods disagree on it if two put it in opposite orders, each by more than any stated margin, and it's otherwise too close to tell if one is within that margin. Signs are counted likewise. A percentage is null where the mean size is within the margin. Agreement between methods doesn't show that they're right.", "quantities": [{"quantity": "the energy of the equation, per molecule, in eV", "methods_and_checks": ["Plane-wave PAW DFT in VASP 6.6.1, at 0 K with no vibrations. rev-vdW-DF2 relaxed the structures, and r²SCAN+rVV10, optB88-vdW and BEEF-vdW are single points on those. These calculations missed our marks against measured monolayers, as their changes of work function are off by 69 to 87%, mostly too negative, and their energies are unchecked. A second, harder search of 55 random layers found a packing over 0.1 eV lower for 3 of them, by up to 0.3 eV (16%). It moved their changes of work function, which depend strongly on the packing, by about 0.14 eV (12%) on average, and by up to 1.6 eV."], "members": [{"member": "R = butyl", "note": "Not every molecule has a bond to the face, going by distances. Protons moved as it relaxed. In each cell the molecules have given 2 to the face, where by the equation they give 3. The values are of the relaxed structure.", "rev-vdW-DF2": -2.64, "r²SCAN+rVV10": -3.01, "optB88-vdW": -2.9, "BEEF-vdW": -1.89}, {"member": "R = phenyl", "note": "Not every molecule has a bond to the face, going by distances. Protons moved as it relaxed. In each cell the molecules have given 2 to the face, where by the equation they give 3. The values are of the relaxed structure.", "rev-vdW-DF2": -2.63, "r²SCAN+rVV10": -3.0, "optB88-vdW": -2.88, "BEEF-vdW": -1.84}, {"member": "R = octyl", "note": "Not every molecule has a bond to the face, going by distances. A proton has passed between the cell's heads, which hold 0 and 1 and 2 acidic H, so the equation gives only their average form.", "rev-vdW-DF2": -2.95, "r²SCAN+rVV10": -3.3, "optB88-vdW": -3.34, "BEEF-vdW": -2.3}, {"member": "R = dodecyl", "note": "Not every molecule has a bond to the face, going by distances. A proton has passed between the cell's heads, which hold 0 and 1 and 2 acidic H, so the equation gives only their average form.", "rev-vdW-DF2": -3.26, "r²SCAN+rVV10": -3.6, "optB88-vdW": -3.79, "BEEF-vdW": -2.51}, {"member": "R = octadecyl", "note": "Not every molecule has a bond to the face, going by distances. Protons moved as it relaxed. In each cell the molecules have given 2 to the face, where by the equation they give 3. The values are of the relaxed structure.", "rev-vdW-DF2": -3.82, "r²SCAN+rVV10": -4.18, "optB88-vdW": -4.55, "BEEF-vdW": -2.92}], "agreement": {"margin": 0.1, "all methods": {"on_each_member's_sign": {"agree": 5, "disagree": 0}, "on_each_pair's_order": {"agree": 9, "disagree": 0, "too_close_to_tell": 1}}, "r²SCAN+rVV10 against rev-vdW-DF2": {"on_each_member's_sign": {"agree": 5, "disagree": 0}, "on_each_pair's_order": {"agree": 9, "disagree": 0, "too_close_to_tell": 1}, "mean_difference": -0.358, "mean_absolute_difference_as_percent_of_the_mean_size": 11.7, "mean_absolute_difference_in_changes_between_members_as_percent_of_their_mean_size": 2.7}, "optB88-vdW against rev-vdW-DF2": {"on_each_member's_sign": {"agree": 5, "disagree": 0}, "on_each_pair's_order": {"agree": 9, "disagree": 0, "too_close_to_tell": 1}, "mean_difference": -0.432, "mean_absolute_difference_as_percent_of_the_mean_size": 14.1, "mean_absolute_difference_in_changes_between_members_as_percent_of_their_mean_size": 41.0}, "BEEF-vdW against rev-vdW-DF2": {"on_each_member's_sign": {"agree": 5, "disagree": 0}, "on_each_pair's_order": {"agree": 9, "disagree": 0, "too_close_to_tell": 1}, "mean_difference": 0.768, "mean_absolute_difference_as_percent_of_the_mean_size": 25.1, "mean_absolute_difference_in_changes_between_members_as_percent_of_their_mean_size": 18.0}}}, {"quantity": "the change of work function, in eV", "methods_and_checks": ["Plane-wave PAW DFT in VASP 6.6.1, at 0 K with no vibrations. rev-vdW-DF2 relaxed the structures, and r²SCAN+rVV10, optB88-vdW and BEEF-vdW are single points on those. These calculations missed our marks against measured monolayers, as their changes of work function are off by 69 to 87%, mostly too negative, and their energies are unchecked. A second, harder search of 55 random layers found a packing over 0.1 eV lower for 3 of them, by up to 0.3 eV (16%). It moved their changes of work function, which depend strongly on the packing, by about 0.14 eV (12%) on average, and by up to 1.6 eV."], "members": [{"member": "R = butyl", "note": "Not every molecule has a bond to the face, going by distances. Protons moved as it relaxed. In each cell the molecules have given 2 to the face, where by the equation they give 3. The values are of the relaxed structure.", "rev-vdW-DF2": -2.65, "r²SCAN+rVV10": -2.71, "optB88-vdW": -2.65, "BEEF-vdW": -2.61}, {"member": "R = phenyl", "note": "Not every molecule has a bond to the face, going by distances. Protons moved as it relaxed. In each cell the molecules have given 2 to the face, where by the equation they give 3. The values are of the relaxed structure.", "rev-vdW-DF2": -3.04, "r²SCAN+rVV10": -3.11, "optB88-vdW": -3.04, "BEEF-vdW": -3.01}, {"member": "R = octyl", "note": "Not every molecule has a bond to the face, going by distances. A proton has passed between the cell's heads, which hold 0 and 1 and 2 acidic H, so the equation gives only their average form.", "rev-vdW-DF2": -2.41, "r²SCAN+rVV10": -2.46, "optB88-vdW": -2.41, "BEEF-vdW": -2.34}, {"member": "R = dodecyl", "note": "Not every molecule has a bond to the face, going by distances. A proton has passed between the cell's heads, which hold 0 and 1 and 2 acidic H, so the equation gives only their average form.", "rev-vdW-DF2": -2.05, "r²SCAN+rVV10": -2.08, "optB88-vdW": -2.05, "BEEF-vdW": -1.98}, {"member": "R = octadecyl", "note": "Not every molecule has a bond to the face, going by distances. Protons moved as it relaxed. In each cell the molecules have given 2 to the face, where by the equation they give 3. The values are of the relaxed structure.", "rev-vdW-DF2": -2.7, "r²SCAN+rVV10": -2.76, "optB88-vdW": -2.7, "BEEF-vdW": -2.66}], "agreement": {"margin": 0.3, "all methods": {"on_each_member's_sign": {"agree": 5, "disagree": 0}, "on_each_pair's_order": {"agree": 7, "disagree": 0, "too_close_to_tell": 3}}, "r²SCAN+rVV10 against rev-vdW-DF2": {"on_each_member's_sign": {"agree": 5, "disagree": 0}, "on_each_pair's_order": {"agree": 7, "disagree": 0, "too_close_to_tell": 3}, "mean_difference": -0.054, "mean_absolute_difference_as_percent_of_the_mean_size": 2.1, "mean_absolute_difference_in_changes_between_members_as_percent_of_their_mean_size": 4.0}, "optB88-vdW against rev-vdW-DF2": {"on_each_member's_sign": {"agree": 5, "disagree": 0}, "on_each_pair's_order": {"agree": 7, "disagree": 0, "too_close_to_tell": 3}, "mean_difference": 0.0, "mean_absolute_difference_as_percent_of_the_mean_size": 0.0, "mean_absolute_difference_in_changes_between_members_as_percent_of_their_mean_size": 0.0}, "BEEF-vdW against rev-vdW-DF2": {"on_each_member's_sign": {"agree": 5, "disagree": 0}, "on_each_pair's_order": {"agree": 7, "disagree": 0, "too_close_to_tell": 3}, "mean_difference": 0.05, "mean_absolute_difference_as_percent_of_the_mean_size": 1.9, "mean_absolute_difference_in_changes_between_members_as_percent_of_their_mean_size": 4.8}}}]}